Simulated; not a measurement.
{"formula": "KLi6PtO6", "space_group": "R-3m", "property": "band gap", "method": {"name": "HSE06, without phonons or spin–orbit coupling", "program": "dft", "known_error": "In our tests HSE06 and r²SCAN disagreed on which magnets are half-metals, as on Co₂MnSi and Co₂FeSi, and we have no test of one spin's gap against measurement."}, "notes": ["HSE06 exaggerates a metal's splitting of the spins, and can make a half-metal of one that really has no such gap, or no moments.", "The calculation keeps the crystal's symmetry, so it could miss a gap that needs orbitals or charges to order, or atoms to pair.", "Spin–orbit coupling, which is left out, can open a gap in a partly filled 4d or 5d shell.", "The remaining notes are on the crystal's structure and ground state.", "Without a U, r²SCAN can turn an insulating oxide or halide with moments into a metal.", "The magnetic orders were compared without spin–orbit coupling, which is strong on Pt, and can change which is lowest.", "r²SCAN can give a metal moments that are too large, or that the real one lacks, and can choose the wrong order."], "caution": "The crystal's structure or ground state is in some doubt; see the notes after the results.", "values": {"band_gap_eV": 0.0, "gap_of_one_spin_eV": 4.39, "sizes_of_the_largest_moments_within_atomic_spheres_μB": {"Pt": 0.37}}, "structure": {"cell": {"a": 8.163, "c": 7.12}, "sites": [["K", "3a", 0, 0, 0], ["Li", "18g", 0.3391, 0, 0.5], ["Pt", "3b", 0, 0, 0.5], ["O", "18h", 0.1187, 0.8813, 0.6567]], "relaxed_in": "r²SCAN", "starting_structure": "a guess, made by putting other elements into another crystal's structure, and relaxing or resizing it with learned potentials"}, "ground_state": {"method": "r²SCAN", "program": "dft", "energy_above_hull_meV_per_atom": 0, "band_gap_eV": 0.0, "band_gap_with_spin_orbit_eV": 0.0, "magnetic_order": "ferromagnetic"}, "notes_on_the_results": {"notes": ["It is a half-metal in HSE06: the majority spin has a gap of 4.39 eV, with the Fermi level about 0.7 eV above the gap's lower edge.", "In r²SCAN it is a half-metal too.", "The remaining notes are on the crystal's structure and ground state.", "The Pt ions lie on a symmetry axis and, by a rough count from the net moment, may have their d level partly filled. Uniform strains that split it led to no clearly lower state, but no run started from a Jahn–Teller distortion that alternates from ion to ion. So r²SCAN could have missed a gap that needs such a distortion, or an order of the orbitals or charges.", "The ground state's Fermi level lies about 0.3 eV below a gap of about 2.6 eV, with 1 hole between them for every 14 atoms.", "Spin–orbit coupling takes the ground state's density of states at the Fermi level from 0.36 to 0.19 per eV per atom.", "Spin–orbit coupling takes the ground state's largest spin moment from 0.35 to 0.21 μB."]}, "run_times": {"this_property": ["HSE06 single point with band energies, 2 runs (14 atoms, 5×5×5 k-mesh, bands at 11 k-points, spin-polarised): 67 to 76 s each on 16 vCPUs (Intel Xeon).", "PBEsol+U single point, 6 runs (14 atoms, 3×3×3 k-mesh, spin-polarised): 10 to 14 s each on 4 vCPUs (Intel Xeon), summing to 72 s.", "PBEsol+U search for the lowest filling of the orbitals (14 atoms, 3×3×3 k-mesh, spin-polarised, light settings): 25 s on 4 vCPUs (Intel Xeon).", "Together these used 45 vCPU-minutes."]}}